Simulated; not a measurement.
{"formula": "Cu6GaAl", "space_group": "Pmm2", "property": "Bader charges", "method": {"name": "r²SCAN, with Bader's analysis of the density", "program": "our DFT code", "known_error": "In our tests on over 100 crystals, our DFT code's and VASP's mean charges of an element differed by 0.01 e in the median, and by about 0.3 e at most, in perchlorates, where our DFT code's match a calculation with all the electrons."}, "notes": ["A Bader charge is not an oxidation state: in a salt it's usually smaller, and in an alloy it also counts how the atoms share the space.", "Our own script averages the atoms' charges, and gives any maximum of the density on a bond between two like atoms of a non-metal or metalloid to those atoms.", "Electrons between the atoms, as in an electride, count as an atom's unless the density has a maximum there."], "structure": {"cell": {"a": 4.192, "b": 5.155, "c": 4.475}, "sites": [["Cu", "1a", 0, 0, 0], ["Cu", "1d", 0.5, 0.5, 0.3347], ["Cu", "2g", 0, 0.2488, 0.5017], ["Cu", "2h", 0.5, 0.2503, 0.8319], ["Ga", "1b", 0, 0.5, 1.0003], ["Al", "1c", 0.5, 0, 0.3359]], "relaxed_in": "r²SCAN", "starting_structure": "a guess, made by putting other elements into another crystal's structure, and relaxing or resizing it with learned potentials"}, "values": {"mean_charges_e": {"Cu": -0.31, "Ga": 0.26, "Al": 1.6}, "mean_basin_volumes_Å3": {"Cu": 12.8, "Ga": 12.7, "Al": 7.3}}, "ground_state": {"method": "r²SCAN", "program": "our DFT code", "energy_above_hull_meV_per_atom": 3, "magnetic_order": "none"}, "notes_on_the_results": {"notes": ["The remaining notes are on the crystal's structure and ground state.", "An estimate puts this formula's other structure higher. It rests on a stored DFT result in VASP's r²SCAN, shifted by a fit to the scale of our DFT code's r²SCAN. Only the shift depends on a structure that a learned potential relaxed."]}, "run_times": {"this_property": ["Our DFT code, r²SCAN single point with Bader charges (8 atoms, 896 k-points): 59 s on 4 vCPUs (AMD EPYC)."]}}